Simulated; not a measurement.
{"formula": "TiNb11", "space_group": "Cmmm", "property": "plasma frequency and Fermi velocity", "method": {"name": "r²SCAN", "program": "The DFT code and BoltzTraP2 26.3.1", "known_error": "In our tests on 28 metals, its plasma frequencies missed the measured ones by 13% in the median and were mostly too high, most of all in the magnets Fe and FeSn, at 1.7 and 2.6 times the measured."}, "notes": ["BoltzTraP2 interpolated the bands from 7756 irreducible k-points. The sums over the Fermi surface are at 300 K, without spin–orbit coupling. The plasma frequency is Drude's, unscreened. All electrons are taken to have one mean free path λ, which isn't calculated. Correlations that make electrons heavier are left out."], "structure": {"cell": {"a": 4.662, "b": 13.998, "c": 6.596}, "sites": [["Ti", "2a", 0, 0, 0], ["Nb", "2d", 0, 0, 0.5], ["Nb", "4i", 0, 0.3371, 0], ["Nb", "4j", 0, 0.3339, 0.5], ["Nb", "4l", 0, 0.5, 0.2542], ["Nb", "8n", 0, 0.1684, 0.2496]], "relaxed_in": "r²SCAN", "starting_structure": "a guess, made by putting other elements into another crystal's structure, and relaxing or resizing it with learned potentials"}, "values": {"plasma_frequency_eV": 6.09, "rms_fermi_velocity_1e5_m_per_s": 4.11, "resistivity_times_mean_free_path_1e-16_ohm_m2": 5.94, "lowest_plasma_frequency_eV": 5.45, "highest_plasma_frequency_eV": 7.06, "resistivity_times_mean_free_path_along_best_axis_1e-16_ohm_m2": 4.45, "resistivity_times_mean_free_path_along_worst_axis_1e-16_ohm_m2": 7.55}, "ground_state": {"method": "r²SCAN", "program": "dft", "energy_above_hull_meV_per_atom": 11, "magnetic_order": "none"}, "notes_on_the_results": {"notes": ["The plasma frequency is 7.06 eV along c, 5.64 along a and 5.45 along b, with a root mean square of 6.09. On their own k-mesh, these sums have 1.51 states per eV and atom at the Fermi level.", "The resistivity times λ is 4.45 × 10⁻¹⁶ Ω m² along c, 6.78 along a and 7.55 along b, with a harmonic mean of 5.94."]}, "run_times": {"this_property": ["r²SCAN single point with band energies, 20 runs (12 atoms, 192 k-points): from 9 s (bands at 72 k-points) to 43 s (bands at 1,108 k-points) on 16 vCPUs (AMD EPYC), summing to 8.7 min.", "BoltzTraP2, band interpolation and Boltzmann transport, 5 runs (12 atoms, 14 bands): from 5 s (72 irreducible k-points) to 69 s (2,940 irreducible k-points) on 4 vCPUs (AMD EPYC), summing to 1.8 min.", "BoltzTraP2, band interpolation and Boltzmann transport (12 atoms, 14 bands, 7,756 irreducible k-points): 4.7 min on 32 vCPUs (AMD EPYC).", "Together these used 4.9 vCPU-hours."]}}